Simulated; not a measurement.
{"series": "Wet etching by HO₂⁻, as an oxidant, with 3 further water molecules: Si(SiH₃)–SiH₃, with OH or F on the centre", "what_changes": "the number of F groups on the centre", "about": "These values are gathered from the members' own records, and the series may have further members that aren't given here. A pair of members is compared in the methods that have both. The methods disagree on it if two put it in opposite orders, each by more than any stated margin, and it's otherwise too close to tell if one is within that margin. Signs are counted likewise. A percentage is null where the mean size is within the margin. Agreement between methods doesn't show that they're right.", "quantities": [{"quantity": "the free-energy barrier at 25 °C, in kJ/mol, as the largest rise from the separate reactants, their complex or an intermediate", "methods_and_checks": ["Each cluster is a free molecule, whose name gives the bond that breaks after a dash, or as atoms 1 and 2 of its SMILES, and one step's rate isn't a film's etch rate. The functionals' values are def2-TZVPD single points by PySCF 2.15.1, in SMD water unless another continuum is named, on B3LYP-D4's structures, which a learned potential proposed, and with B3LYP-D4's vibrations. Any CCSD(T) is Psi4 1.11's DLPNO, with MP2's correction to the basis limit and ωB97M-V's solvation. The separate reactants are the cluster alone, and the etchant with its waters, each at 1 mol/L but for water, which is pure. Every method's barrier is along the path whose top is the lowest found by ωB97M-V, though it may start from a minimum beside that path, and every method's highest free energy is on that same path, which needn't be the lowest by the other methods. These calculations missed their check against measurements. ωB97M-V's barriers are 13 kJ/mol (17%) off on average for molecules in water, and order 49 of 53 clearly different pairs rightly, but its differences are about as far off as the measured ones are large. Against films' etch rates it's 27 kJ/mol (30%) off for Si, Ge and their compounds, and 44 (54%) too low for metals' oxides. It orders only 24 of 35 clear pairs of films rightly, and wrongly makes nitride faster than silica in dilute HF, and Ge slower than Si in H₂O₂.", "In our oxidations by peroxides, ωB97M-V is on average 14 kJ/mol (about 12% of the barrier) above CCSD(T) at 100 highest saddles whose O–O is over 1.7 Å, by up to 49, but on average level with it at 292 shorter ones. So a barrier with a long O–O is probably too high, and its choice between two mechanisms with unlike O–O lengths is unreliable.", "The products' complex is the lowest oxidised form that was found, which may lie further steps beyond the last saddle."], "members": [{"member": "Si(SiH₃)(OH)₂–SiH₃", "note": "Oxidation in several steps.", "ωB97M-V": 27.2, "PBE0-D3(BJ)": 39.5, "r²SCAN-D4": 34.3, "LC-ωPBE-D3(BJ)": 47.4, "CCSD(T)": 32.6, "ωB97M-V in C-PCM": 30.4}, {"member": "Si(SiH₃)(OH)F–SiH₃", "note": "Oxidation in several steps.", "ωB97M-V": 41.3, "PBE0-D3(BJ)": 43.5, "r²SCAN-D4": 36.8, "LC-ωPBE-D3(BJ)": 44.1, "CCSD(T)": 51.2, "ωB97M-V in C-PCM": 36.9}, {"member": "Si(SiH₃)F₂–SiH₃", "note": "Oxidation in several steps. Its record lists a doubt.", "ωB97M-V": 31.6, "PBE0-D3(BJ)": 40.7, "r²SCAN-D4": 32.9, "LC-ωPBE-D3(BJ)": 44.4, "CCSD(T)": 41.0, "ωB97M-V in C-PCM": 31.9}], "agreement": {"margin": 4.0, "all methods": {"on_each_member's_sign": {"agree": 3, "disagree": 0}, "on_each_pair's_order": {"agree": 0, "disagree": 0, "too_close_to_tell": 3}}, "PBE0-D3(BJ) against ωB97M-V": {"on_each_member's_sign": {"agree": 3, "disagree": 0}, "on_each_pair's_order": {"agree": 0, "disagree": 0, "too_close_to_tell": 3}, "mean_difference": 7.87, "mean_absolute_difference_as_percent_of_the_mean_size": 23.6, "mean_absolute_difference_in_changes_between_members_as_percent_of_their_mean_size": 71.6}, "r²SCAN-D4 against ωB97M-V": {"on_each_member's_sign": {"agree": 3, "disagree": 0}, "on_each_pair's_order": {"agree": 0, "disagree": 0, "too_close_to_tell": 3}, "mean_difference": 1.3, "mean_absolute_difference_as_percent_of_the_mean_size": 12.9, "mean_absolute_difference_in_changes_between_members_as_percent_of_their_mean_size": 82.3}, "LC-ωPBE-D3(BJ) against ωB97M-V": {"on_each_member's_sign": {"agree": 3, "disagree": 0}, "on_each_pair's_order": {"agree": 0, "disagree": 0, "too_close_to_tell": 3}, "mean_difference": 11.9, "mean_absolute_difference_as_percent_of_the_mean_size": 35.8, "mean_absolute_difference_in_changes_between_members_as_percent_of_their_mean_size": 123.4}, "CCSD(T) against ωB97M-V": {"on_each_member's_sign": {"agree": 3, "disagree": 0}, "on_each_pair's_order": {"agree": 3, "disagree": 0}, "mean_difference": 8.23, "mean_absolute_difference_as_percent_of_the_mean_size": 24.7, "mean_absolute_difference_in_changes_between_members_as_percent_of_their_mean_size": 31.9}, "ωB97M-V in C-PCM against ωB97M-V": {"on_each_member's_sign": {"agree": 3, "disagree": 0}, "on_each_pair's_order": {"agree": 2, "disagree": 0, "too_close_to_tell": 1}, "mean_difference": -0.3, "mean_absolute_difference_as_percent_of_the_mean_size": 7.9, "mean_absolute_difference_in_changes_between_members_as_percent_of_their_mean_size": 53.9}}}, {"quantity": "the path's highest free energy above the separate reactants at 25 °C, in kJ/mol", "methods_and_checks": ["Each cluster is a free molecule, whose name gives the bond that breaks after a dash, or as atoms 1 and 2 of its SMILES, and one step's rate isn't a film's etch rate. The functionals' values are def2-TZVPD single points by PySCF 2.15.1, in SMD water unless another continuum is named, on B3LYP-D4's structures, which a learned potential proposed, and with B3LYP-D4's vibrations. Any CCSD(T) is Psi4 1.11's DLPNO, with MP2's correction to the basis limit and ωB97M-V's solvation. The separate reactants are the cluster alone, and the etchant with its waters, each at 1 mol/L but for water, which is pure. Every method's barrier is along the path whose top is the lowest found by ωB97M-V, though it may start from a minimum beside that path, and every method's highest free energy is on that same path, which needn't be the lowest by the other methods. These calculations missed their check against measurements. ωB97M-V's barriers are 13 kJ/mol (17%) off on average for molecules in water, and order 49 of 53 clearly different pairs rightly, but its differences are about as far off as the measured ones are large. Against films' etch rates it's 27 kJ/mol (30%) off for Si, Ge and their compounds, and 44 (54%) too low for metals' oxides. It orders only 24 of 35 clear pairs of films rightly, and wrongly makes nitride faster than silica in dilute HF, and Ge slower than Si in H₂O₂.", "In our oxidations by peroxides, ωB97M-V is on average 14 kJ/mol (about 12% of the barrier) above CCSD(T) at 100 highest saddles whose O–O is over 1.7 Å, by up to 49, but on average level with it at 292 shorter ones. So a barrier with a long O–O is probably too high, and its choice between two mechanisms with unlike O–O lengths is unreliable.", "The products' complex is the lowest oxidised form that was found, which may lie further steps beyond the last saddle."], "members": [{"member": "Si(SiH₃)(OH)₂–SiH₃", "ωB97M-V": 25.7, "PBE0-D3(BJ)": 32.4, "r²SCAN-D4": 23.3, "LC-ωPBE-D3(BJ)": 47.4, "CCSD(T)": 31.7, "ωB97M-V in C-PCM": 22.1}, {"member": "Si(SiH₃)(OH)F–SiH₃", "ωB97M-V": 30.7, "PBE0-D3(BJ)": 29.0, "r²SCAN-D4": 20.3, "LC-ωPBE-D3(BJ)": 35.6, "CCSD(T)": 40.0, "ωB97M-V in C-PCM": 20.9}, {"member": "Si(SiH₃)F₂–SiH₃", "ωB97M-V": 31.6, "PBE0-D3(BJ)": 40.7, "r²SCAN-D4": 32.9, "LC-ωPBE-D3(BJ)": 38.9, "CCSD(T)": 41.0, "ωB97M-V in C-PCM": 31.5}], "agreement": {"margin": 4.0, "all methods": {"on_each_member's_sign": {"agree": 3, "disagree": 0}, "on_each_pair's_order": {"agree": 0, "disagree": 2, "too_close_to_tell": 1}}, "PBE0-D3(BJ) against ωB97M-V": {"on_each_member's_sign": {"agree": 3, "disagree": 0}, "on_each_pair's_order": {"agree": 1, "disagree": 0, "too_close_to_tell": 2}, "mean_difference": 4.7, "mean_absolute_difference_as_percent_of_the_mean_size": 19.9, "mean_absolute_difference_in_changes_between_members_as_percent_of_their_mean_size": null}, "r²SCAN-D4 against ωB97M-V": {"on_each_member's_sign": {"agree": 3, "disagree": 0}, "on_each_pair's_order": {"agree": 1, "disagree": 0, "too_close_to_tell": 2}, "mean_difference": -3.83, "mean_absolute_difference_as_percent_of_the_mean_size": 16.0, "mean_absolute_difference_in_changes_between_members_as_percent_of_their_mean_size": null}, "LC-ωPBE-D3(BJ) against ωB97M-V": {"on_each_member's_sign": {"agree": 3, "disagree": 0}, "on_each_pair's_order": {"agree": 0, "disagree": 2, "too_close_to_tell": 1}, "mean_difference": 11.3, "mean_absolute_difference_as_percent_of_the_mean_size": 38.5, "mean_absolute_difference_in_changes_between_members_as_percent_of_their_mean_size": null}, "CCSD(T) against ωB97M-V": {"on_each_member's_sign": {"agree": 3, "disagree": 0}, "on_each_pair's_order": {"agree": 2, "disagree": 0, "too_close_to_tell": 1}, "mean_difference": 8.23, "mean_absolute_difference_as_percent_of_the_mean_size": 28.1, "mean_absolute_difference_in_changes_between_members_as_percent_of_their_mean_size": null}, "ωB97M-V in C-PCM against ωB97M-V": {"on_each_member's_sign": {"agree": 3, "disagree": 0}, "on_each_pair's_order": {"agree": 1, "disagree": 0, "too_close_to_tell": 2}, "mean_difference": -4.5, "mean_absolute_difference_as_percent_of_the_mean_size": 15.3, "mean_absolute_difference_in_changes_between_members_as_percent_of_their_mean_size": null}}}]}